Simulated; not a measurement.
{"formula": "ZrMnC", "space_group": "P-62m", "property": "Bader charges", "method": {"name": "r²SCAN, with Bader's analysis of the density", "program": "our DFT code", "known_error": "In our tests on over 100 crystals, our DFT code's and VASP's mean charges of an element differed by 0.01 e in the median, and by about 0.3 e at most, in perchlorates, where our DFT code's match a calculation with all the electrons."}, "notes": ["Sites are numbered by element in the order of the structure's list, and are given only where an element's atoms differ by 0.05 e or more.", "A Bader charge is not an oxidation state: in a salt it's usually smaller, and in an alloy it also counts how the atoms share the space.", "Our own script averages the atoms' charges, and gives any maximum of the density on a bond between two like atoms of a non-metal or metalloid to those atoms.", "Electrons between the atoms, as in an electride, count as an atom's unless the density has a maximum there.", "The remaining notes are on the crystal's structure and ground state.", "r²SCAN can give a metal moments that are too large, or that the real one lacks, and can choose the wrong order."], "values": {"mean_charges_e": {"Zr": 1.55, "Mn": 0.25, "C": -1.81}, "charges_of_unlike_sites_e": {"C1": -1.64, "C2": -1.89}, "mean_basin_volumes_Å3": {"Zr": 12.5, "Mn": 11.6, "C": 12.7}}, "structure": {"cell": {"a": 6.2, "c": 3.317}, "sites": [["Zr", "3f", 0.4095, 0, 0], ["Mn", "3g", 0.7597, 0, 0.5], ["C", "1a", 0, 0, 0], ["C", "2d", "1/3", "2/3", 0.5]], "relaxed_in": "r²SCAN", "starting_structure": "a guess, made by putting other elements into a known structure and scaling its cell"}, "ground_state": {"method": "r²SCAN", "program": "our DFT code", "energy_above_hull_meV_per_atom": 427, "magnetic_order": "ferromagnetic"}, "run_times": {"this_property": ["Our DFT code, r²SCAN single point with Bader charges (9 atoms, 960 k-points, spin-polarised): 98 s on 4 vCPUs (AMD EPYC)."]}}